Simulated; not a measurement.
{"formula": "Ba2NiP3", "space_group": "P2_1/c", "property": "orbital make-up of the electronic states", "method": {"name": "r²SCAN, with Löwdin's projections of the states", "program": "our DFT code", "known_error": "In our tests on 61 crystals, our DFT code and VASP agreed within 0.05 eV on a centre and 1 point on a share nine times in ten, but another choice of orbitals often changes a share by 10 to 60% of itself, and typically moves a centre by 0.1 eV, or by 0.3 for an early metal's d and 0.7 for a metal's p."}, "notes": ["Our DFT code projects the states on free atoms' orbitals, made orthogonal by Löwdin's method, and our own script averages over energy, so counts and shares are approximate.", "A shell's centre is the mean energy of the middle 80% of its filled states, over all its element's atoms, and its marks are the means around their 10% and 90% points. Its count includes its share of the bonds, so a formally empty shell has one too.", "Energies are from the Fermi level, and states are counted down to −12 eV, or −17 for Ba 5p and P 3p. A shell may have gaps between its marks, so its centre is a mean and needn't be a level. Weight in a distant band can pull a mark far out, and the centre too.", "Densities of states are of both spins, and are converged to about 5%, except beside narrow peaks and in dips. Those at the Fermi level are averaged over about 0.1 eV, so beside a steep edge they take in its tail.", "The rest of the states lies in shells that aren't named, such as most elements' outer s, or in no orbital, as between the atoms. Most metals' empty p shells aren't projected on, so their neighbours' counts and shares take in part of that weight.", "The empty d shell of Ba is projected on for the shares, and not for the counts.", "The d shell of Ba is wide enough to take in part of the neighbours' states, so its weight at the Fermi level can be too high.", "These states are calculated without spin–orbit coupling, which would split Ba 5p."], "structure": {"cell": {"a": 6.476, "b": 6.933, "c": 12.894, "beta": 90.16}, "sites": [["Ba", "4e", 0.1184, 0.2462, 0.1623], ["Ba", "4e", 0.3284, 0.7475, 0.0588], ["Ni", "4e", 0.3947, 0.6005, 0.3019], ["P", "4e", 0.1946, 0.0962, 0.4013], ["P", "4e", 0.2049, 0.0908, 0.8966], ["P", "4e", 0.4092, 0.5825, 0.7979]], "relaxed_in": "r²SCAN", "starting_structure": "a guess, made by putting other elements into another crystal's structure, and relaxing or resizing it with learned potentials"}, "values": {"filled_shells": {"Ba 5p": {"electrons_per_atom": 6.0, "centre_eV": -13.69, "lower_mark_eV": -14.3, "upper_mark_eV": -12.6}, "Ni 3d": {"electrons_per_atom": 9.0, "centre_eV": -1.82, "lower_mark_eV": -3.5, "upper_mark_eV": -0.8}, "P 3p": {"electrons_per_atom": 4.1, "centre_eV": -3.41, "lower_mark_eV": -7.7, "upper_mark_eV": -0.9}}, "states_at_the_fermi_level_per_eV_per_atom": 0.48, "mean_states_per_eV_per_atom_in_ranges_from_the_fermi_level": {"−1.5 to 0 eV": 0.66, "−0.3 to 0 eV": 0.43, "0 to 0.3 eV": 0.46, "0 to 1.5 eV": 0.3}, "shares_at_the_fermi_level_percent": {"P 3p": 43, "Ni 3d": 29, "Ba 5d": 21, "the rest": 7}, "states_at_the_fermi_level_per_eV_per_atom_of_its_element": {"Ba 5d": 0.3, "Ni 3d": 0.84, "P 3p": 0.41}}, "ground_state": {"method": "r²SCAN", "program": "our DFT code", "energy_above_hull_meV_per_atom": 44, "magnetic_order": "none"}, "notes_on_the_results": {"notes": ["Within 1.5 eV of the Fermi level the density of states, per eV and atom and averaged over about 0.1 eV, is highest (1.51) at the lower end of that range. Within 1.5 eV of the Fermi level it is lowest (0.036) at +0.75 eV."]}, "run_times": {"this_property": ["Our DFT code, r²SCAN single point with density of states, 2 runs (24 atoms, 90 k-points, 500-point k-mesh for the density of states): 2.2 to 5.8 min each on 16 vCPUs.", "Of these, the runs added for the analysis of the shells (methods run: r²SCAN) used 35 vCPU-minutes.", "Of these, the runs added for the analysis of the Fermi level (methods run: r²SCAN) used 93 vCPU-minutes.", "A calculation may also rest on runs that weren't added for it."]}}